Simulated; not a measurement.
{"reaction": "Ni(tmeda)Cl2 + OH → Ni(CH3N(CH3)CH2CHN(CH3)CH3)Cl2 + H2O", "what": "Abstraction in the gas: OH takes H from C.", "abbreviations": {"tmeda": "tetramethylethylenediamine, C6H16N2"}, "about": "One reaction of two uncharged molecules in the gas. The first is a precursor for atomic layer or chemical vapour deposition, a fragment of one or the product of its earlier exchanges, and the other a co-reactant, etchant, by-product or radical that it may meet. Such reactions run where doses overlap, and are only analogues of those on a surface. The reaction was listed by rule, so the same pair may react faster in another way, and its molecules may never have been made. Each is taken as a monomer, though some, such as BH3 and many of Al's, dimerise. Formulas show which atoms are joined, and no multiple bonds.", "method": {"program": "PySCF 2.15.1, in Gaussian basis sets with density fitting. Elements beyond Kr have scalar-relativistic core potentials, and lighter ones no relativity.", "search": "The learned potential OrbMol-v2 searched each molecule's shapes, conformers and spins. It sought the path from random guesses with the bonds half made, and by drawing the free molecules together, and followed each saddle down on both sides. Isomers of one complex are taken to interconvert freely.", "structures": "The lowest few forms of each molecule and the lowest path's saddles were relaxed in ωB97X-D3(BJ), in def2-TZVP with def2-SVP on C and H. So were that path's intermediates, and the reactants' complex and the deepest one where the potential binds them by over 34 kJ/mol, in one whole spin. That functional also gave the harmonic vibrations (by finite differences), the dipoles, the Mayer bond orders and the Hirshfeld charges, whose free atoms are spherical, spin-restricted Hartree–Fock ones. A structure that is marked as repeated is ωB97X-V's instead, as are its vibrations.", "energies": "Single points on those structures in def2-TZVPD, with no counterpoise correction. ωB97M-V is the main method, and each molecule has the spin that is lowest in it. Open shells are unrestricted, and so is a singlet saddle, pair's complex or molecule with a partly filled d shell, where ωB97X-D3(BJ) finds that lower. Those states were tested for stability only in that functional, from which the others start. The d⁰ molecules of Cr, Ru and Os were tested too, unless a doubt says otherwise, but are taken as open shells only where all four functionals prefer that by 8 kJ/mol or more, since exact exchange favours it. Other singlet molecules are restricted and untested. r²SCAN has no exact exchange, and usually puts barriers too low. Spin–orbit coupling is left out, but for the levels of free O, OH and halogen atoms, which are from separate first-order PBE0 runs in our DFT code.", "thermal_terms": "Ideal gases at 1 bar, of rigid rotors with unscaled harmonic vibrations, each in one conformer. The entropy of modes under about 100 cm⁻¹ is damped by Grimme's formula. All the methods share these terms.", "rates": "Transition-state theory from the free reactants over each saddle, with Eckart's tunnelling. That is in series with their meeting, as hard spheres 5 Å across, and with the products' parting, by detailed balance with such a meeting (or for a single product, with its falling apart at kT/h). They're forward rates, in the limit of high pressure, with any complex in a steady state. An error of 10 kJ/mol changes one eightfold at 300 °C. The shared entropies' error can be tenfold too, and isn't in the spread."}, "known_errors": ["Against measurements on small molecules, ωB97M-V missed three of our five marks. Its reaction enthalpies are off by 7 kJ/mol on average (8%) in 27 cases with no transition metal, which passed, and by 20 (24%) in 14 with one, which missed. Its 16 rates of abstraction are off threefold on average, which passed. Its 12 other rates are off twentyfold, and their changes between like cases by 106%, which missed. The worst are its only two of transition metals: Ti(NMe2)4 with NH3 is ten million times too slow, for no known reason, and Fe(CO)4 with H2, which changes spin, 20,000 times too fast. Its 20 activation energies are off by 7 kJ/mol (42%), which missed. In that order CCSD(T), which lacks that Ti case, is off by 6%, 16%, elevenfold, eightfold and 21%. Four more cases have no calculated rate. Nearly all the rates are of silanes and germanes, and none is of Mo, W, Ru, Rh or Ir, nor of an exchange between centres, a silylation, an addition to an oxo or a transfer of O.", "In 47 random cases with a rate, most of them small, a separate search from other random starts gave one over ten times higher in 1 (2%), by 300,000 times, and over ten times lower in 2.", "DFT refines only the potential's lowest saddle for a stage, unless that fails. "], "molecules": {"Ni(tmeda)Cl2": {"spin": "triplet", "reacting_bonds": ["C–H 1.11 Å, order 0.93"], "charges_e": ["Ni +0.28", "C -0.02"], "dipole_D": 8.09, "symmetry_number": 2}, "OH": {"spin": "doublet", "dipole_D": 1.75, "symmetry_number": 1}, "Ni(CH3N(CH3)CH2CHN(CH3)CH3)Cl2": {"spin": "doublet", "charges_e": ["Ni +0.19"], "dipole_D": 7.64, "symmetry_number": 1}, "H2O": {"spin": "singlet", "reacting_bonds": ["O–H 0.96 Å, order 1.00"], "dipole_D": 2.05, "symmetry_number": 2}}, "reaction_enthalpy_at_298_K_kJ_mol": {"ωB97M-V": -114.5, "PW6B95-D3(BJ)": -137.2, "PBE0-D3(BJ)": -129.4, "r²SCAN-D4": -150.7, "range": "36.2 kJ/mol, 27% of their mean size", "signs": "agree"}, "of_which_zero_point_kJ_mol": -3.0, "reaction_entropy_at_298_K_J_mol_K": 23.3, "ωB97M-V_reaction_free_energy_at_1_bar_kJ_mol": {"100 °C": -122.9, "200 °C": -124.8, "300 °C": -126.6, "400 °C": -128.3}, "paths": [{"whole_spin": "doublet", "tries": 208, "path": "The lowest found. A lower one may exist.", "stages": [{"saddle_between": "the reactants' complex and the products' complex, by descents in DFT", "imaginary_mode_cm-1": "1333i", "enthalpy_over_the_free_reactants_at_298_K_kJ_mol": {"ωB97M-V": 42.8, "PW6B95-D3(BJ)": 10.8, "PBE0-D3(BJ)": 15.3, "r²SCAN-D4": -38.9, "range": "81.7 kJ/mol, 303% of their mean size", "signs": "differ"}, "of_which_zero_point_kJ_mol": -1.5, "entropy_at_298_K_J_mol_K": -156.8, "parting": ["C–H 1.24 Å, order 0.65"], "forming": ["O–H 1.41 Å, order 0.32"], "other_bonds_between_the_two": ["Ni–O 1.99 Å, order 0.50"], "charge_on_the_first_reactants_atoms_e": 0.11, "spin_on_them": 1.19, "structure_Å": "Ni 0.00 0.00 0.00; C 2.91 -0.70 0.33; H 2.45 -0.97 1.28; H 3.84 -1.27 0.19; H 3.13 0.38 0.36; N 1.99 -0.94 -0.80; C 2.48 -0.34 -2.04; H 1.71 -0.43 -2.81; H 3.39 -0.88 -2.38; H 2.70 0.72 -1.87; C 1.38 -2.20 -0.99; H 1.91 -2.85 -1.71; H 0.35 -1.83 -1.58; C 0.92 -2.84 0.30; H 1.76 -2.98 0.99; H 0.51 -3.84 0.09; N -0.12 -1.98 0.93; C 0.06 -1.87 2.39; H -0.72 -1.19 2.78; H 1.04 -1.44 2.63; H -0.03 -2.86 2.88; C -1.46 -2.53 0.66; H -2.21 -1.83 1.05; H -1.61 -2.63 -0.42; H -1.57 -3.52 1.15; Cl -1.80 0.71 1.06; Cl 0.98 1.96 -0.35; O -0.71 -0.90 -1.62; H -0.69 -0.32 -2.40"}], "lowest_complexes_found": [{"what": "the reactants' complex", "enthalpy_over_the_free_reactants_at_298_K_kJ_mol": {"ωB97M-V": -94.2, "PW6B95-D3(BJ)": -108.2, "PBE0-D3(BJ)": -98.8, "r²SCAN-D4": -159.8, "range": "65.6 kJ/mol, 57% of their mean size", "signs": "agree"}, "entropy_at_298_K_J_mol_K": -176.2, "parting": ["C–H 1.10 Å, order 0.91"], "forming": ["O–H 2.44 Å, order 0.00"], "other_bonds_between_the_two": ["Ni–O 1.81 Å, order 0.91"], "charge_on_the_first_reactants_atoms_e": 0.22, "spin_on_them": 1.04}]}], "rates": {"°C": [100, 200, 300, 400], "log10_rate_constant_cm3_per_molecule_and_s": {"ωB97M-V": [-20.0, -18.8, -17.9, -17.2], "PW6B95-D3(BJ)": [-15.7, -15.3, -15.0, -14.8], "PBE0-D3(BJ)": [-16.3, -15.8, -15.4, -15.1], "r²SCAN-D4": [-9.5, -10.1, -10.7, -11.1], "range": [10.5, 8.7, 7.2, 6.1]}, "ωB97M-V_log10_chance_per_collision": [-10.8, -9.6, -8.7, -8.1], "ωB97M-V_limited_at_300_°C_by": "a saddle", "ωB97M-V_tunnelling_factor_at_the_highest_saddle": [3.6, 2.1, 1.7, 1.4]}, "doubts": ["Some of these results are doubtful; see the notes after them."], "notes_on_the_results": {"doubts": ["Ni(CH3N(CH3)CH2CHN(CH3)CH3)Cl2 mixes spins (⟨S²⟩ is 1.17 in ωB97M-V, for 0.75), so one determinant describes it poorly, and nothing was projected out.", "The doublet saddle mixes spins (⟨S²⟩ is 1.47 in ωB97M-V, for 0.75), so one determinant describes it poorly, and nothing was projected out.", "A complex mixes spins (⟨S²⟩ is 1.25 in ωB97M-V, for 0.75), so one determinant describes it poorly, and nothing was projected out."]}, "run_times": ["search over shapes, conformers and spins, with the learned potential OrbMol-v2, 2 runs (26 to 27 atoms): 125 to 150 s each on 16 vCPUs (AMD EPYC, Intel Xeon).", "ωB97X-D3(BJ) relaxations and vibrations, and single points in four functionals, in PySCF, 2 runs (26 to 27 atoms): 5,583 to 8,752 s each on 16 vCPUs (Intel Xeon).", "search over shapes, conformers and spins, with the learned potential OrbMol-v2, 2 runs (2 to 3 atoms): 9 to 13 s each on 4 vCPUs (Intel Xeon).", "ωB97X-D3(BJ) relaxations and vibrations, and single points in four functionals, in PySCF, 2 runs (2 to 3 atoms): 7 to 18 s each on 4 vCPUs (AMD EPYC).", "search for a reaction's path, with the learned potential OrbMol-v2, 2 runs (29 atoms): 1,515 to 2,368 s each on 16 vCPUs (AMD EPYC).", "ωB97X-D3(BJ) saddle search and vibrations, and single points in four functionals, in PySCF (29 atoms): 15,982 s on 16 vCPUs (AMD EPYC).", "ωB97X-D3(BJ) relaxation of a complex, its vibrations, and single points in four functionals, in PySCF, 2 runs (29 atoms): 6,211 to 9,625 s each on 16 vCPUs (AMD EPYC).", "ωB97X-V relaxation of a complex, its vibrations, and single points in four functionals, in PySCF (29 atoms): 10,087 s on 32 vCPUs (Intel Xeon)."]}